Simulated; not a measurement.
{"formula": "Mg2VRh3", "space_group": "Cmmm", "property": "plasma frequency and Fermi velocity", "method": {"name": "r²SCAN", "program": "The DFT code and BoltzTraP2 26.3.1", "known_error": "In our tests on 28 metals, its plasma frequencies missed the measured ones by 13% in the median and were mostly too high, most of all in the magnets Fe and FeSn, at 1.7 and 2.6 times the measured."}, "notes": ["BoltzTraP2 interpolated the bands from 1368 irreducible k-points. The sums over the Fermi surface are at 300 K, without spin–orbit coupling. The plasma frequency is Drude's, unscreened. All electrons are taken to have one mean free path λ, which isn't calculated. Correlations that make electrons heavier are left out."], "caution": "The crystal's structure or ground state is in some doubt; see the notes after the results.", "structure": {"cell": {"a": 4.309, "b": 12.917, "c": 6.162}, "sites": [["Mg", "2a", 0, 0, 0], ["Mg", "2d", 0, 0, 0.5], ["Mg", "4i", 0, 0.3332, 0], ["V", "4j", 0, 0.3387, 0.5], ["Rh", "4l", 0, 0.5, 0.2605], ["Rh", "8n", 0, 0.1719, 0.2706]], "relaxed_in": "r²SCAN", "starting_structure": "a guess, made by putting other elements into another crystal's structure, and relaxing or resizing it with learned potentials"}, "values": {"plasma_frequency_eV": 2.38, "rms_fermi_velocity_1e5_m_per_s": 3.37, "resistivity_times_mean_free_path_1e-16_ohm_m2": 33.0, "lowest_plasma_frequency_eV": 2.26, "highest_plasma_frequency_eV": 2.51, "resistivity_times_mean_free_path_along_best_axis_1e-16_ohm_m2": 30.0, "resistivity_times_mean_free_path_along_worst_axis_1e-16_ohm_m2": 37.4}, "ground_state": {"method": "r²SCAN", "program": "dft", "energy_above_hull_meV_per_atom": 0, "magnetic_order": "none"}, "notes_on_the_results": {"notes": ["The plasma frequency is 2.51 eV along c, 2.36 along a and 2.26 along b, with a root mean square of 2.38. On their own k-mesh, these sums have 0.27 states per eV and atom at the Fermi level.", "The resistivity times λ is 30.0 × 10⁻¹⁶ Ω m² along a, 32.3 along b and 37.4 along c, with a harmonic mean of 33.0.", "The remaining notes are on the crystal's structure and ground state.", "Learned potentials relaxed some other structures of this formula and put them higher, and DFT didn't calculate them, so one may still be lower."]}, "run_times": {"this_property": ["r²SCAN single point with band energies, 8 runs (12 atoms, 270 k-points): from 9 s (bands at 88 k-points) to 21 s (bands at 684 k-points) on 16 vCPUs (AMD EPYC), summing to 2.0 min.", "BoltzTraP2, band interpolation and Boltzmann transport, 4 runs (12 atoms, 9 bands): from 8 s (88 irreducible k-points) to 12 s (1,368 irreducible k-points) on 4 vCPUs (AMD EPYC), summing to 37 s.", "Together these used 35 vCPU-minutes."]}}